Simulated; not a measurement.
{"material": "Pm-3m AuZn(110) on P6₃mc BeO(11-20)", "family": "metals on semiconductors and insulators", "design": {"substrate": "BeO", "film": "AuZn", "fit": 1}, "method": "One abrupt interface between two stoichiometric slabs in vacuum, at 0 K, with the film strained to the substrate. Indices are on the axes of each space group's standard setting. Each crystal was relaxed beforehand in r²SCAN+rVV10 in VASP. The learned potential PET-MAD ranked its faces and endings, and with D3 chose the arrangement, and but for magnetic metals and some other magnets set the film's thinning and inner displacements and each slab's far face, which DFT holds as they are. r²SCAN+rVV10 in our DFT code (PAW, 480 eV, dipole correction) relaxed up to 6 Å on each side of the interface, and the same atoms of each slab alone, for up to three pairs of endings. The values are those of the pair with the highest work of separation less the cost of its two cuts, which is the potential's less what the bare slabs gain in DFT. Band edges are those of the unstrained bulk crystals in HSE06, plus any spin–orbit shift from r²SCAN in VASP, lined up by the atoms' potentials in each slab's middle, and followed to the interface along any field there.", "check_against_measurements": {"summary": "The barriers were compared with published measurements on 249 pairs, whatever face was measured and with a pair's two barriers related by its measured gap, and were 0.45 eV off for electrons and 0.53 for holes (root mean square), with the largest misses on wide gaps. Their differences between two substrates under one metal beat predicting none, though for electrons only narrowly without the gaps of over 5 eV, but those between two metals on one substrate didn't: they were 0.44 eV off against 0.38, though 70% of those measured at 0.2 eV or more had the right sign. The works were compared with those of 62 pairs, mostly from liquid drops on ceramics or glass and then raised by 28% (the median by which the solid metals' calculated surface energies exceed their liquids' measured surface tensions), and were 0.76 J/m² too high on average, most of all on nitrides, SiC and diamond, and their differences were worse than predicting none (1.04 against 0.54 J/m²). The dipole is unchecked. Where two metals' barriers were calculated to differ by 0.65 eV or more, the measured difference was typically a third of that, so a ranking of metals is the calculation's, and may not hold in real contacts. The 25 electron barriers that were calculated at 0.6 eV or less, with 1.5 eV or more for holes, were 0.5 eV too low on average. About a fifth of the library was added after this comparison: most of its magnets, ordered alloys and semimetals, every crystal of over 24 atoms, and those with Pr, Nd or a noble gas. Eleven electron barriers with those metals, seven of them Cr's, were then 0.77 eV off, or 0.43 without Cr on BN, which was 2.2 eV too low. Three more were stopped unfinished.", "properties": {"electron barrier": {"bar": "missed, with an error in a change of substrate of 0.63 eV, against a bar of 0.40 and 1.31 for predicting no change", "least_change_taken_as_resolved": "0.65 eV"}, "hole barrier": {"bar": "missed, with an error in a change of substrate of 0.80 eV, against a bar of 0.40 and 1.71 for predicting no change", "least_change_taken_as_resolved": "0.8 eV"}}, "failed": {"a barrier's change between two metals on one substrate": "an error of 0.44 eV, against a bar of 0.40 and 0.38 for predicting no change", "work of separation": "an error in a change of 1.04 J/m², against a bar of 0.45 and 0.54 for predicting no change"}}, "warnings": ["Nothing tests how far the two crystals would react in time, or whether this interface could be grown. Other faces, endings or oxygen contents can give very different values."], "caution": "Some of these results are doubtful; see the notes after them.", "substrate": {"formula": "BeO", "space_group": "P6_3mc", "lattice_lengths_A": [2.689, 2.689, 4.366], "face": "(11-20)", "cells_in_the_ending": 1, "outer_planes_before_relaxing": "Be₂O₂, Be₂O₂ at 1.3 Å, Be₂O₂ at 2.7 Å", "on_the_relaxed_bare_face": "each element's outermost atom lies at a depth of 0.0 Å for O and 0.2 Å for Be", "hse06_gap_eV": 9.59, "r2scan_rvv10_gap_without_spin_orbit_coupling_eV": 8.51, "spin_orbit_coupling_included": false, "bare_ionisation_energy_eV": 8.56, "bare_electron_affinity_eV": -1.03}, "film": {"formula": "AuZn", "space_group": "Pm-3m", "lattice_lengths_A": [3.14, 3.14, 3.14], "face": "(110)", "cells_in_the_ending": 1, "outer_planes_before_relaxing": "AuZn, AuZn at 2.2 Å", "on_the_relaxed_bare_face": "each element's outermost atom lies at a depth of 0.0 Å for Zn and 0.1 Å for Au", "note": "The lattice lengths are the unstrained crystal's, and the bare levels the strained film's.", "bare_work_function_eV": 4.93}, "fit": "3 cells of AuZn(110) on 2 of BeO(11-20), with [1-10] along [0001], in 40.7 Å² and 132 atoms; the film is strained by −1.1% and −1.7% in the plane and +1.7% along its normal", "values": {"electron_barrier_eV": 5.3, "hole_barrier_eV": 4.29, "work_of_separation_J_per_m2": 0.44, "shortest_distance_across_A": 2.63, "interface_dipole_eV": 0.66}, "standard_errors": {}, "definitions": {"electron_barrier_eV": "The substrate's conduction edge less the Fermi level.", "hole_barrier_eV": "The Fermi level less the substrate's valence edge.", "work_of_separation_J_per_m2": "The energy to part the interface into two relaxed slabs, with the film still strained.", "shortest_distance_across_A": "The shortest distance between an atom of the substrate and one of the film.", "interface_dipole_eV": "How far joining raises the film's levels against the substrate's, from where a common vacuum level puts them."}, "search": ["the learned potential PET-MAD, with D3's dispersion, relaxed 32 placings, and has a work of separation of 0.65 J/m² for this one", "BeO ends, before relaxing and in one cell of its face, in Be₂O₂, Be₂O₂ at 1.3 Å, Be₂O₂ at 2.7 Å", "AuZn ends, before relaxing and in one cell of its face, in AuZn, AuZn at 2.2 Å"], "other_endings": [], "bonding": "shortest distance across 2.63 Å (Zn–O, the film's atom first); contacts within 1.17 times their covalent radii and 0.7 Å of both atoms' shortest: none", "structure": {"cell_A": [[4.366, 0.0, 0.0], [0.0, 9.314, 0.0], [0.0, 0.0, 43.2]], "symbols": "Be Be O O Be Be O O Be Be O O Be Be O O Be Be O O Be Be O O Be Be O O Be Be O O Be Be O O Be Be O O Be Be O O Be Be O O Be Be O O Be Be O O Be Be O O Be Be O O Be Be O O Be Be O O Be Be O O Be Be O O Be Be O O Be Be O O Be Be O O Be Be O O Au Zn Au Zn Au Zn Au Zn Au Zn Au Zn Au Zn Au Zn Au Zn Au Zn Au Zn Au Zn Au Zn Au Zn Au Zn Au Zn Au Zn Au Zn", "substrate_atoms": 96, "positions_from_the_learned_potential_A": [[4.26, 0.61, 7.52], [2.07, 4.05, 7.52], [2.76, 0.76, 7.34], [0.57, 3.9, 7.34], [0.0, 3.09, 8.6], [2.19, 1.57, 8.6], [2.72, 3.11, 8.63], [0.54, 1.55, 8.63], [4.36, 0.77, 10.01], [2.18, 3.89, 10.01], [2.72, 0.78, 9.99], [0.53, 3.88, 9.99], [4.37, 3.1, 11.33], [2.18, 1.55, 11.33], [2.72, 3.1, 11.33], [0.53, 1.55, 11.33], [4.37, 0.78, 12.67], [2.18, 3.88, 12.67], [2.72, 0.78, 12.67], [0.53, 3.88, 12.67], [4.37, 3.1, 14.02], [2.18, 1.55, 14.02], [2.72, 3.1, 14.02], [0.53, 1.55, 14.02], [4.37, 0.78, 15.36], [2.18, 3.88, 15.36], [2.72, 0.78, 15.36], [0.53, 3.88, 15.36], [4.37, 3.1, 16.71], [2.18, 1.55, 16.71], [2.72, 3.1, 16.71], [0.53, 1.55, 16.71], [4.37, 0.78, 18.02], [2.18, 3.88, 18.04], [2.72, 0.77, 18.05], [0.54, 3.88, 18.06], [4.36, 3.11, 19.37], [2.18, 1.57, 19.34], [2.72, 3.11, 19.41], [0.54, 1.56, 19.38], [0.0, 0.77, 20.72], [2.18, 3.9, 20.77], [2.73, 0.77, 20.72], [0.54, 3.89, 20.77], [4.31, 3.0, 21.95], [2.08, 1.69, 21.8], [2.76, 3.04, 22.08], [0.58, 1.58, 21.98], [4.26, 5.27, 7.52], [2.07, 8.71, 7.52], [2.76, 5.41, 7.34], [0.57, 8.56, 7.34], [0.0, 7.75, 8.6], [2.19, 6.23, 8.6], [2.72, 7.77, 8.63], [0.54, 6.21, 8.63], [4.36, 5.43, 10.01], [2.18, 8.54, 10.01], [2.72, 5.44, 9.99], [0.53, 8.53, 9.99], [4.37, 7.76, 11.33], [2.18, 6.21, 11.33], [2.72, 7.76, 11.33], [0.53, 6.21, 11.33], [4.37, 5.43, 12.67], [2.18, 8.54, 12.67], [2.72, 5.43, 12.67], [0.53, 8.54, 12.67], [4.37, 7.76, 14.02], [2.18, 6.21, 14.02], [2.72, 7.76, 14.02], [0.53, 6.21, 14.02], [4.37, 5.43, 15.36], [2.18, 8.54, 15.36], [2.72, 5.43, 15.36], [0.53, 8.54, 15.36], [4.37, 7.76, 16.71], [2.18, 6.21, 16.71], [2.72, 7.76, 16.71], [0.53, 6.21, 16.71], [4.36, 5.43, 18.03], [2.18, 8.54, 18.03], [2.72, 5.43, 18.06], [0.54, 8.54, 18.06], [4.36, 7.75, 19.35], [2.17, 6.21, 19.35], [2.72, 7.76, 19.4], [0.53, 6.21, 19.38], [0.01, 5.43, 20.75], [2.18, 8.57, 20.72], [2.73, 5.44, 20.77], [0.54, 8.55, 20.74], [4.29, 7.64, 21.88], [2.08, 6.38, 21.84], [2.75, 7.78, 22.07], [0.58, 6.27, 21.99], [2.62, 1.01, 35.76], [0.44, 2.56, 35.86], [0.44, 1.01, 33.5], [2.63, 2.56, 33.53], [2.63, 1.01, 31.28], [0.44, 2.56, 31.28], [0.45, 1.03, 29.06], [2.63, 2.48, 29.04], [2.64, 1.03, 26.45], [0.45, 2.52, 26.72], [0.45, 0.82, 24.5], [2.63, 2.75, 24.32], [2.62, 4.11, 35.76], [0.44, 5.67, 35.86], [0.44, 4.12, 33.5], [2.63, 5.67, 33.53], [2.63, 4.12, 31.28], [0.44, 5.67, 31.28], [0.45, 4.08, 29.05], [2.63, 5.68, 29.06], [2.63, 4.05, 26.94], [0.45, 5.63, 26.86], [0.46, 4.13, 24.55], [2.65, 5.62, 24.77], [2.62, 7.22, 35.76], [0.44, 8.77, 35.86], [0.44, 7.22, 33.5], [2.63, 8.77, 33.53], [2.63, 7.22, 31.28], [0.44, 8.77, 31.28], [0.45, 7.23, 29.05], [2.63, 8.84, 29.01], [2.63, 7.3, 26.86], [0.45, 8.86, 26.85], [0.46, 7.23, 24.75], [2.62, 8.59, 24.09]], "relaxed_positions_A": [[4.26, 0.61, 7.52], [2.07, 4.05, 7.52], [2.76, 0.76, 7.34], [0.57, 3.9, 7.34], [0.0, 3.09, 8.6], [2.19, 1.57, 8.6], [2.72, 3.11, 8.63], [0.54, 1.55, 8.63], [4.36, 0.77, 10.01], [2.18, 3.89, 10.01], [2.72, 0.78, 9.99], [0.53, 3.88, 9.99], [4.37, 3.1, 11.33], [2.18, 1.55, 11.33], [2.72, 3.1, 11.33], [0.53, 1.55, 11.33], [4.37, 0.78, 12.67], [2.18, 3.88, 12.67], [2.72, 0.78, 12.67], [0.53, 3.88, 12.67], [4.37, 3.1, 14.02], [2.18, 1.55, 14.02], [2.72, 3.1, 14.02], [0.53, 1.55, 14.02], [4.37, 0.78, 15.36], [2.18, 3.88, 15.36], [2.72, 0.78, 15.36], [0.53, 3.88, 15.36], [4.37, 3.1, 16.71], [2.18, 1.55, 16.71], [2.72, 3.1, 16.71], [0.53, 1.55, 16.71], [4.37, 0.78, 18.05], [2.18, 3.88, 18.06], [2.72, 0.78, 18.05], [0.54, 3.88, 18.05], [4.37, 3.11, 19.39], [2.18, 1.56, 19.37], [2.72, 3.11, 19.4], [0.54, 1.55, 19.38], [0.0, 0.77, 20.76], [2.19, 3.9, 20.8], [2.72, 0.78, 20.74], [0.54, 3.89, 20.76], [4.29, 2.97, 21.93], [2.09, 1.7, 21.87], [2.76, 3.07, 22.06], [0.58, 1.58, 22.0], [4.26, 5.27, 7.52], [2.07, 8.71, 7.52], [2.76, 5.41, 7.34], [0.57, 8.56, 7.34], [0.0, 7.75, 8.6], [2.19, 6.23, 8.6], [2.72, 7.77, 8.63], [0.54, 6.21, 8.63], [4.36, 5.43, 10.01], [2.18, 8.54, 10.01], [2.72, 5.44, 9.99], [0.53, 8.53, 9.99], [4.37, 7.76, 11.33], [2.18, 6.21, 11.33], [2.72, 7.76, 11.33], [0.53, 6.21, 11.33], [4.37, 5.43, 12.67], [2.18, 8.54, 12.67], [2.72, 5.43, 12.67], [0.53, 8.54, 12.67], [4.37, 7.76, 14.02], [2.18, 6.21, 14.02], [2.72, 7.76, 14.02], [0.53, 6.21, 14.02], [4.37, 5.43, 15.36], [2.18, 8.54, 15.36], [2.72, 5.43, 15.36], [0.53, 8.54, 15.36], [4.37, 7.76, 16.71], [2.18, 6.21, 16.71], [2.72, 7.76, 16.71], [0.53, 6.21, 16.71], [4.37, 5.43, 18.05], [2.18, 8.54, 18.05], [2.72, 5.43, 18.05], [0.53, 8.54, 18.05], [4.37, 7.76, 19.38], [2.18, 6.21, 19.38], [2.72, 7.77, 19.4], [0.54, 6.21, 19.38], [0.01, 5.43, 20.78], [2.19, 8.56, 20.78], [2.73, 5.44, 20.76], [0.54, 8.55, 20.75], [4.29, 7.63, 21.92], [2.09, 6.38, 21.89], [2.76, 7.77, 22.07], [0.58, 6.25, 22.01], [2.66, 0.96, 36.13], [0.48, 2.51, 36.24], [0.48, 0.96, 33.88], [2.67, 2.51, 33.91], [2.67, 0.96, 31.66], [0.49, 2.51, 31.66], [0.49, 0.97, 29.44], [2.67, 2.47, 29.41], [2.68, 0.95, 27.1], [0.49, 2.49, 27.08], [0.51, 0.9, 24.85], [2.68, 2.55, 24.79], [2.66, 4.06, 36.13], [0.48, 5.61, 36.24], [0.48, 4.06, 33.88], [2.67, 5.62, 33.91], [2.67, 4.06, 31.66], [0.49, 5.62, 31.66], [0.48, 4.05, 29.4], [2.67, 5.63, 29.4], [2.67, 4.02, 27.26], [0.49, 5.6, 27.13], [0.5, 4.05, 24.9], [2.68, 5.58, 25.01], [2.66, 7.17, 36.13], [0.48, 8.72, 36.24], [0.48, 7.17, 33.88], [2.67, 8.72, 33.91], [2.67, 7.17, 31.66], [0.49, 8.72, 31.66], [0.48, 7.17, 29.42], [2.67, 8.75, 29.37], [2.67, 7.21, 27.17], [0.49, 8.75, 27.17], [0.5, 7.23, 24.99], [2.68, 8.67, 24.53]], "largest_force_eV_per_A": 0.071}, "notes_on_the_results": {"known_limit": "Against measurements of liquid metals on crystals with a gap, this method's works of separation did worse than predicting no change. They are those of ideal, clean faces, and can be many times the measured ones, above all on diamond, SiC and nitrides. "}, "run_times": ["structure search with the learned potential PET-MAD and D3 (132 atoms): 250 s on 16 vCPUs (Intel Xeon).", "r²SCAN+rVV10 potentials and edges of a bulk crystal in our DFT code (4 atoms): 3 s on 16 vCPUs (AMD EPYC).", "HSE06 band edges of a bulk crystal in our DFT code (4 atoms): 4 s on 16 vCPUs (AMD EPYC).", "r²SCAN+rVV10 relaxation of a slab in our DFT code, 3 runs (36 to 132 atoms): 77 to 945 s each on 16 vCPUs (Intel Xeon).", "r²SCAN+rVV10 single point of a slab in our DFT code, 3 runs (36 to 132 atoms): 69 to 644 s each on 16 vCPUs (Intel Xeon)."]}